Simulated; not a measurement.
{"formula": "FrBr4", "space_group": "P2_1/c", "property": "relaxed structure and formation energy", "method": {"name": "r²SCAN+rVV10", "program": "dft", "known_error": "On compounds with a large volume per atom in our tests, it missed measured formation enthalpies by 0.06 eV per atom and volumes by 1.7% on average."}, "notes": ["A learned potential took the relaxation's first steps, and DFT finished it. No distortion of lower symmetry was looked for, except any that an order of spins or orbitals brings, so the crystal may be unstable against one.", "The values with spin–orbit coupling rest on a further run, with no atom moved. All the others leave it out.", "The hull is built from a list of measured and predicted phases of these elements, in the same method. Most of those were relaxed by a learned potential and then loosely by DFT, which in a few left the potential's cell as it was.", "A label such as Br1 counts that element's sites, in the structure's order.", "Nearly all the compounds of Fr from which the hull is built are copies of like elements' compounds, so a missing competing phase is likelier than usual.", "Francium has no stable isotope, so this crystal is radioactive.", "The gap of a halide in r²SCAN+rVV10 is typically 25 to 35% too narrow, by our tests.", "With spin–orbit coupling a gap in r²SCAN+rVV10 is usually too narrow, so it needn't be nearer the real one than the gap without."], "structure": {"cell": {"a": 9.388, "b": 8.094, "c": 10.812, "beta": 114.5}, "sites": [["Fr", "4e", 0.22, 0.1372, 0.31], ["Br", "4e", 0.0525, 0.6366, 0.9983], ["Br", "4e", 0.1804, 0.5362, 0.4661], ["Br", "4e", 0.3759, 0.7032, 0.394], ["Br", "4e", 0.4539, 0.1191, 0.678]], "relaxed_in": "r²SCAN+rVV10", "before_relaxation": {"source": "a guess, made by putting other elements into another crystal's structure, with its cell estimated from like compounds, by learned potentials and a fit to DFT's volumes", "space_group": "P2_1/c", "cell": {"a": 9.653, "b": 8.292, "c": 10.743, "beta": 113.02}, "sites": [["Fr", "4e", 0.2228, 0.1346, 0.3043], ["Br", "4e", 0.0504, 0.6352, 0.9946], ["Br", "4e", 0.175, 0.5353, 0.4589], ["Br", "4e", 0.3742, 0.7062, 0.395], ["Br", "4e", 0.4509, 0.1166, 0.6687]]}}, "values": {"formation_energy_eV_per_atom": -0.865, "energy_above_hull_meV_per_atom": 0, "band_gap_eV": 2.35, "gap_is_direct": true, "least_direct_gap_eV": 2.35, "density_g_per_cm3": 4.82, "volume_Å3_per_atom": 37.38, "magnetic_order": "none", "formation_energy_with_spin_orbit_eV_per_atom": -0.863, "band_gap_with_spin_orbit_eV": 2.24, "least_direct_gap_with_spin_orbit_eV": 2.26, "dimensions_of_bonding": 3, "is_polar": false, "nearest_neighbours_Å": {"Br–Br": 2.43, "Fr–Br": 3.65}, "neighbours": {"Fr": "11 Br at 3.65 to 4.03 Å [1 more Br at 4.78 Å]", "Br1": "2 Br at 2.43 and 2.99 Å (174° apart) and 3 Fr (1 at 3.73, 1 at 3.77 and 1 at 3.90 Å)", "Br2": "2 Br at 2.64 and 2.99 Å (87° apart) and 3 Fr (1 at 3.73, 1 at 3.79 and 1 at 3.85 Å)", "Br3": "2 Br at 2.50 and 2.64 Å (175° apart) and 2 Fr at 3.77 and 4.03 Å", "Br4": "1 Br at 2.50 Å and 3 Fr (1 at 3.65 and 2 at 3.66 Å)"}, "lowest_mixture_of_other_formulas": [{"formula": "FrBr3", "space_group": "Pnma", "share_of_atoms": 0.8, "formation_energy_eV_per_atom": -1.066, "structure_is_by_analogy": true}, {"formula": "Br2", "share_of_atoms": 0.2}], "energy_above_that_mixture_meV_per_atom": -12}, "notes_on_the_results": {"notes": ["The formation energy is relative to bcc Fr (a calculated form, as the solid has never been made) and solid Br₂.", "Another structure of this formula, one built by analogy with a form of RbBr₄, in space group P1, lies 23 meV per atom above the crystal.", "The relaxed crystal is itself among the listed phases, one built by analogy with a form of CsI₄.", "No moments survive from a start with parallel spins.", "The band gap is direct, at a point near k = (0, 0.41, 0). The conduction bands are as low at a point near k = (0.24, 0.39, −0.18), to within 0.01 eV. Here k is in the reciprocal axes of the conventional cell."]}, "run_times": {"relaxation_and_ground_state": ["The learned potential PET-MAD, first guess at the structure, which DFT may not use (20 atoms): 10 s on 4 vCPUs (AMD EPYC).", "r²SCAN+rVV10 single point (20 atoms, 18 k-points, spin-polarised): 49 s on 16 vCPUs (Intel Xeon).", "r²SCAN+rVV10 single point (20 atoms, 12 k-points): 55 s on 4 vCPUs (Intel Xeon).", "r²SCAN+rVV10 relaxation, 2 runs (20 atoms): 62 s (60 k-points, 2 steps) and 2.6 min (18 k-points, 10 steps) on 16 vCPUs (Intel Xeon).", "r²SCAN+rVV10 single point with band energies, 3 runs (20 atoms, 16 k-points): from 22 s (bands at 19 k-points) to 51 s (bands at 52 k-points) on 16 vCPUs (Intel Xeon), summing to 1.9 min.", "r²SCAN+rVV10+SOC single point with band energies, 2 runs (20 atoms, 12 k-points): 3.0 min (bands at 13 k-points) and 37 min (with a search for the band edges over many further k-points) on 16 vCPUs (Intel Xeon).", "Together these used 12 vCPU-hours."]}}